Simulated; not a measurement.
{"material": "Fd-3m TiW(111) [bcc (111)] on P-3m1 GeSb₄Te₇(0001)", "family": "metals on semiconductors and insulators", "design": {"substrate": "GeSb4Te7", "film": "TiW", "fit": 1}, "method": "Our DFT code. r²SCAN+rVV10 with PAW at 480 eV and a dipole correction, on two stoichiometric slabs that meet at one interface, in vacuum. A metal's slab is about 12 Å thick, and another's about 18 to 22 Å, or less in the densest crystals. The learned potential PET-MAD, with D3, thins the strained film, relaxes each slab's far face, and searches the placings of a few stored endings. It moves a magnetic metal, and some other magnets, only as a whole, and those thin as a usual metal does. For up to three pairs of endings, DFT then relaxes up to 6 Å on each side of the interface, with the rest of the film rigid, and the same atoms of each slab alone. The values are those of the pair with the highest work of separation less the cost of its two cuts, which is the potential's less what the bare slabs gain in DFT. Band edges are the unstrained bulk crystals' in HSE06, plus spin–orbit shifts from r²SCAN in VASP where an element is as heavy as Cu (in a magnet, only with Se, Br, Te or I). They are lined up by the atoms' potentials in each slab's middle, and followed to the interface along any field there. Where a metal's carriers enter r²SCAN's own bands, they are read just behind the relaxed atoms. The crystals were relaxed once beforehand in VASP's r²SCAN+rVV10, and PET-MAD ranked their faces.", "check_against_measurements": {"summary": "The barriers were compared with published measurements on 249 pairs, whatever face was measured and with a pair's two barriers related by its measured gap, and were 0.45 eV off for electrons and 0.53 for holes (root mean square), with the largest misses on wide gaps. Their differences between two substrates under one metal beat predicting none, though for electrons only narrowly without the gaps of over 5 eV, but those between two metals on one substrate didn't: they were 0.44 eV off against 0.38, though 70% of those measured at 0.2 eV or more had the right sign. The works were compared with those of 62 pairs, mostly from liquid drops on ceramics or glass and then raised by 28% (the median by which the solid metals' calculated surface energies exceed their liquids' measured surface tensions), and were 0.76 J/m² too high on average, most of all on nitrides, SiC and diamond, and their differences were worse than predicting none (1.04 against 0.54 J/m²). The dipole is unchecked. Where two metals' barriers were calculated to differ by 0.65 eV or more, the measured difference was typically a third of that, so a ranking of metals is the calculation's, and may not hold in real contacts. The 25 electron barriers that were calculated at 0.6 eV or less, with 1.5 eV or more for holes, were 0.5 eV too low on average. About a fifth of the library was added after this comparison: most of its magnets, ordered alloys and semimetals, every crystal of over 24 atoms, and those with Pr, Nd or a noble gas. Eleven electron barriers with those metals, seven of them Cr's, were then 0.77 eV off, or 0.43 without Cr on BN, which was 2.2 eV too low. Three more were stopped unfinished.", "properties": {"electron barrier": {"bar": "missed, with an error in a change of substrate of 0.63 eV, against a bar of 0.40 and 1.31 for predicting no change", "least_change_taken_as_resolved": "0.65 eV"}, "hole barrier": {"bar": "missed, with an error in a change of substrate of 0.80 eV, against a bar of 0.40 and 1.71 for predicting no change", "least_change_taken_as_resolved": "0.8 eV"}}, "failed": {"a barrier's change between two metals on one substrate": "an error of 0.44 eV, against a bar of 0.40 and 0.38 for predicting no change", "work of separation": "an error in a change of 1.04 J/m², against a bar of 0.45 and 0.54 for predicting no change"}}, "known_limit": "Against measurements of liquid metals on crystals with a gap, this method's works of separation did worse than predicting no change. They are those of ideal, clean faces, and can be many times the measured ones, above all on diamond, SiC and nitrides.", "no_result": "The band edges of bulk GeSb₄Te₇ couldn't be calculated, so no DFT was run on the interface. The electrons did not reach self-consistency.", "run_times": ["structure search with the learned potential PET-MAD and D3 (28 atoms): 100 s on 16 vCPUs (Intel Xeon).", "r²SCAN+rVV10 potentials and edges of a bulk crystal in our DFT code (12 atoms): 17 s on 16 vCPUs (AMD EPYC).", "HSE06 band edges of a bulk crystal in our DFT code (12 atoms): 36 s on 16 vCPUs (AMD EPYC).", "a step, with no result: 393 s on 16 vCPUs (AMD EPYC)."]}